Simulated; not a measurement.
{"formula": "K2TaH7", "space_group": "C2/c", "property": "orbital make-up of the electronic states", "method": {"name": "r²SCAN, with Löwdin's projections of the states", "program": "our DFT code", "known_error": "In our tests on 61 crystals, our DFT code and VASP agreed within 0.05 eV on a centre and 1 point on a share nine times in ten, but another choice of orbitals often changes a share by 10 to 60% of itself, and typically moves a centre by 0.1 eV, or by 0.3 for an early metal's d and 0.7 for a metal's p."}, "notes": ["Our DFT code projects the states on free atoms' orbitals, made orthogonal by Löwdin's method, and our own script averages over energy, so counts and shares are approximate.", "A shell's centre is the mean energy of the middle 80% of its filled states, over all its element's atoms, and its marks are the means around their 10% and 90% points. Its count includes its share of the bonds, so a formally empty shell has one too.", "Energies are from the valence-band top, and states are counted down to −12 eV, or −17 for K 3p and Ta 5d. A shell may have gaps between its marks, so its centre is a mean and needn't be a level. Weight in a distant band can pull a mark far out, and the centre too.", "The shares of the highest filled and the lowest empty state are means over any states that are degenerate with them. Those within 0.3 eV can differ, since a flatter band nearby can outweigh that state.", "The rest of the states lies in shells that aren't named, such as most elements' outer s, or in no orbital, as between the atoms. Most metals' empty p shells aren't projected on, so their neighbours' counts and shares take in part of that weight.", "These states are calculated without spin–orbit coupling, which would split Ta 5d.", "The remaining notes are on the crystal's structure and ground state.", "The gap in r²SCAN is typically 20 to 30% too narrow, by our tests."], "structure": {"cell": {"a": 12.596, "b": 6.335, "c": 6.619, "beta": 120.92}, "sites": [["K", "8f", 0.1702, 0.0249, 0.1382], ["Ta", "4e", 0, 0.4812, 0.25], ["H", "4e", 0, 0.19, 0.25], ["H", "8f", 0.0664, 0.3942, 0.0535], ["H", "8f", 0.1032, 0.2986, 0.7837], ["H", "8f", 0.1563, 0.3768, 0.4385]], "relaxed_in": "r²SCAN", "starting_structure": "a guess, made by putting other elements into another crystal's structure, and relaxing or resizing it with learned potentials"}, "values": {"filled_shells": {"K 3p": {"electrons_per_atom": 6.0, "centre_eV": -12.69, "lower_mark_eV": -13.0, "upper_mark_eV": -12.5}, "Ta 5d": {"electrons_per_atom": 3.9, "centre_eV": -1.73, "lower_mark_eV": -2.7, "upper_mark_eV": -0.6}, "H 1s": {"electrons_per_atom": 1.3, "centre_eV": -1.93, "lower_mark_eV": -4.5, "upper_mark_eV": -0.4}}, "shares_within_0.3_eV_of_the_valence_band_top_percent": {"H 1s": 73, "Ta 5d": 23, "the rest": 4}, "shares_within_0.3_eV_of_the_conduction_band_bottom_percent": {"Ta 5d": 87, "H 1s": 8, "the rest": 5}, "shares_of_the_highest_filled_state_percent": {"H 1s": 75, "Ta 5d": 23, "the rest": 3}, "shares_of_the_lowest_empty_state_percent": {"Ta 5d": 86, "H 1s": 8, "the rest": 6}}, "ground_state": {"method": "r²SCAN", "program": "our DFT code", "energy_above_hull_meV_per_atom": 0, "magnetic_order": "none"}, "notes_on_the_results": {"notes": ["The highest energy at which K 3p holds most of the states is −12.35 eV, and the next band begins 5.60 eV above that."]}, "run_times": {"this_property": ["Our DFT code, r²SCAN single point with density of states (20 atoms, 5×5×5 k-mesh, 10×10×10 k-mesh for the density of states): 20 s on 16 vCPUs (AMD EPYC)."]}}